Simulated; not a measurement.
{"formula": "Ag9GaS6", "space_group": "P1", "property": "surface energy and band edges", "of": {"face": "(1 0 1)", "terminations": ["Ag, with Ag at 1.21 Å and 2 S at 1.38 Å beneath it as cut", "Ag, with Ag at 0.29 Å and 2 Ag at 0.42 Å beneath it as cut"]}, "method": {"name": "r²SCAN on a slab", "program": "dft"}, "notes": ["The cut breaks 11.8 Ag–S (2.48 to 2.69 Å) bonds per nm², besides 15.7 Ag–Ag (2.96 to 3.28 Å) contacts, for the two new faces together.", "The slab's two sides differ, so its energy and stress are their means, and any pair of numbers is in the order of the terminations.", "The slab is bare and stoichiometric. A learned potential (PET-OMat) chose its cut.", "The remaining notes are on the crystal's structure and ground state.", "r²SCAN puts Cu's and Ag's filled d levels too high, so such a compound's gap is typically 0.6 to 1.1 eV too narrow, and can close."], "caution": "Some of these results are doubtful; see the notes after them.", "values": {"mean_surface_energy_J_per_m2": null, "ionisation_energy_eV": null, "electron_affinity_eV": null}, "structure": {"cell": {"a": 7.569, "b": 7.614, "c": 7.651, "alpha": 89.96, "beta": 60.43, "gamma": 60.32}, "sites": [["Ag", "1a", 0, 0, 0], ["Ag", "1a", 0.0283, 0.1967, 0.6112], ["Ag", "1a", 0.2842, 0.7417, 0.5503], ["Ag", "1a", 0.3285, 0.9634, 0.1316], ["Ag", "1a", 0.4809, 0.5061, 0.0033], ["Ag", "1a", 0.5205, 0.9855, 0.5415], ["Ag", "1a", 0.6091, 0.344, 0.5738], ["Ag", "1a", 0.6783, 0.0521, 0.8531], ["Ag", "1a", 0.9305, 0.6208, 0.5372], ["Ga", "1a", 0.9487, 0.5071, 0.0472], ["S", "1a", 0.1801, 0.3894, 0.6857], ["S", "1a", 0.2066, 0.3651, 0.154], ["S", "1a", 0.4657, 0.7339, 0.7658], ["S", "1a", 0.6931, 0.3978, 0.1918], ["S", "1a", 0.7125, 0.8688, 0.1458], ["S", "1a", 0.9751, 0.9537, 0.4579]], "relaxed_in": "r²SCAN", "starting_structure": "a guess, made by putting other elements into another crystal's structure, and relaxing or resizing it with learned potentials", "slab": {"atoms": 48, "thickness_A": 18.6, "surface_cell": {"a": 7.61, "b": 7.66, "gamma": 119.2}}}, "ground_state": {"method": "r²SCAN", "program": "dft", "energy_above_hull_meV_per_atom": 0, "magnetic_order": "none"}, "notes_on_the_results": {"notes": ["As cut, the slab seems to have an electric field inside, from a polar cut or from charge that passes between its sides, and it wasn't relaxed. Another termination of this face needn't have one. Such a field tilts a slab's levels, and makes its energy depend on its thickness. So its figures are unreliable, and none is given as a value."], "on_the_method": {"known_error": "None applies, since it gives no value."}}, "run_times": {"this_property": ["The learned potential PET-OMat, first guess at the structure, which DFT may not use (16 atoms): 9 s on 4 vCPUs (AMD EPYC).", "The learned potential PET-OMat, screening and relaxations of candidate slabs, 6 runs (at most 128 atoms): from 2.2 min (1 face) to 7.0 min (12 faces) on 16 vCPUs, summing to 23 min.", "r²SCAN single point, 39 runs: from 10 s (16 atoms, 96 k-points) to 11 min (96 atoms, 40 k-points, cell with vacuum) on 16 vCPUs, summing to 1.8 h.", "r²SCAN relaxation in a fixed cell (64 atoms, 6 k-points, cell with vacuum, 7 steps): 75 s on 16 vCPUs (AMD EPYC).", "r²SCAN single point with band energies, 2 runs (16 atoms, bands at 1 k-point): 8 s (60 k-points) and 21 s (4×4×4 k-mesh) on 16 vCPUs.", "HSE06 single point with band energies (16 atoms, 60 k-points, bands at 1 k-point): 43 s on 32 vCPUs (Intel Xeon).", "HSE06 single point (16 atoms, 60 k-points): 2.8 min on 32 vCPUs (AMD EPYC).", "Together these used 38 vCPU-hours.", "These runs were for 10 cuts of its faces together."]}}